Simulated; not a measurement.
{"title": "Diffusion of Pt through ordered Ta₄N₃, as an interstitial", "series": ["Guests in ordered Ta₄N₃, between the sites", "Pt in conducting nitrides, between the sites"], "method": "Plane-wave PAW DFT in our DFT code, in a neutral periodic cell of the ideal crystal, of fixed size, at 0 K, with no zero-point energy or spin–orbit coupling. The learned potentials PET-MAD-S 1.6 and PET-OMat-S 1.0 proposed starting structures, and give none of the values. r²SCAN relaxed them with quicker settings: a 2×2×2 k-mesh, a smearing of 0.2 eV, coarser grids, larger cores for a host's late metals, and plane waves that fade out around 390 eV. r²SCAN's energies are single points at those structures, on a 6×6×6 mesh (interpolated from a coarser one) with that cutoff at 570 eV and a search for lower electronic and magnetic states, and are extrapolated from a smearing of 0.1 eV to none. PBEsol, RPBE and optB86b-vdW gave single points on the coarse mesh, with spin only where r²SCAN has moments and with those structures stretched to each one's own lattice, and take r²SCAN's correction for the mesh. Tantalum has 13 valence electrons.", "search": "As the barrier was high, each potential first led a narrow search of its own. Since a low form had been set aside, a wider search let a displaced atom go about 6.1 Å from the guest, in place of 4.7. That one is kept, and with the quicker settings its highest saddle lay 0.61 eV lower in r²SCAN. In it the potential found 45 forms and tried 191 paths between them. Over all the searches, r²SCAN made 156 relaxations, screened the saddles that could matter by single points, and made 104 climbing-image elastic bands, from bent starts. No saddle's vibrations were calculated. The search lets the guest push out a host atom that stays near, but adds no other defect to the ideal crystal. This is diffusion through the perfect lattice, while in a real film grain boundaries are often much faster.", "definitions": "The migration barrier is the highest saddle of the lowest path found on which the guest can travel without end, over the defect's lowest form. The highest saddle over the guest's own element is the solution energy plus the barrier. The guest comes from face-centred cubic Pt. A relaxation volume is by how much the defect would swell the crystal at a fixed shape (which the bulk modulus also assumes), and directions are on the conventional cell's three axes.", "known_errors": "Interstitials' barriers in compounds haven't been checked against measurements. In tests, a final mesh 1.6 times as dense moved 9 barriers by 0.01 eV on average (0.4% of their size, and 0.03 eV at most), and 21 vacancies' formation energies by 0.03 eV on average (1.4% of their size, and 0.13 eV at most). Cells of twice the size moved 14 barriers by 0.09 eV on average (3.0% of their size, and 0.39 eV at most), and 12 vacancies' formation energies by 0.07 eV on average (2.3% of their size, and 0.29 eV at most). VASP in our DFT code's place moved 7 barriers by 0.01 eV on average (0.3% of their size, and 0.02 eV at most), and 4 vacancies' formation energies by 0.01 eV on average (0.3% of their size, and 0.02 eV at most). The search can miss a lower path or form. Of 53 routes that a test searched again, twice as hard and with other potentials, 4 ended with a saddle or a resting form over 0.1 eV lower, and 2 with one that much higher, by up to 23% of the barrier. ", "host": {"name": "ordered Ta₄N₃", "structure": "Nb₄N₃ type, which is rock salt with ordered vacancies on a quarter of the nitrogen sites", "space_group": "I4/mmm (139)", "r²SCAN lattice constants, Å": [4.381, 4.381, 8.578], "r²SCAN bulk modulus, GPa": 324, "supercell": "112 sites, at least 12.26 Å from their images", "formation energy, eV per atom": {"r²SCAN": -1.06, "PBEsol": -1.1, "RPBE": -0.75, "optB86b-vdW": -1.09}, "r²SCAN mean Bader charges, e": {"Ta": 1.41, "N": -1.89}}, "values": {"migration barrier, eV": {"r²SCAN": 3.87, "PBEsol": 4.3, "RPBE": 3.81, "optB86b-vdW": 4.12}, "solution energy, eV": {"r²SCAN": 4.64, "PBEsol": 4.55, "RPBE": 4.4, "optB86b-vdW": 4.4}, "highest saddle over the guest's own element, eV": {"r²SCAN": 8.51, "PBEsol": 8.85, "RPBE": 8.21, "optB86b-vdW": 8.52}, "directions": "That barrier is for travel within the (0 0 1) plane or any equivalent.", "migration barrier in all three dimensions (an upper bound), eV": {"r²SCAN": 4.33, "PBEsol": 4.71, "RPBE": 4.05, "optB86b-vdW": 4.51}, "agreement": "r²SCAN, PBEsol, RPBE and optB86b-vdW put the migration barrier from 3.81 to 4.30 eV, a spread of 13% of r²SCAN's value."}, "rates": {"about": "Each is log₁₀ of a rate in s⁻¹, as ν exp(−E/kT) with that functional's energy. ν is 3 THz, the frequency in a sine-shaped well of the limiting hop's r²SCAN height, length and mass. That leaves out the entropy and the number of equivalent hops, which can add two or more decades, and an error of 0.1 eV is 0.75 decades at 400 °C.", "one interstitial's passages over the highest saddle": {"100 °C": {"r²SCAN": -39.7, "PBEsol": -45.6, "RPBE": -38.9, "optB86b-vdW": -43.2}, "400 °C": {"r²SCAN": -16.5, "PBEsol": -19.7, "RPBE": -16.0, "optB86b-vdW": -18.4}, "800 °C": {"r²SCAN": -5.7, "PBEsol": -7.7, "RPBE": -5.4, "optB86b-vdW": -6.9}}}, "the lowest form, in r²SCAN": {"form": "The guest lies off the sites, 1.99 Å from the nearest.", "guest's nearest atoms' distances, Å": {"Ta": [2.4, 2.4, 2.48, 2.48, 2.48, 2.49], "N": [3.08, 3.08, 3.08, 3.08, 3.08, 3.08, 3.08, 3.08, 3.11, 3.11, 3.11, 3.11]}, "guest's Bader charge, e": -1.48, "guest's Bader volume, Å³": 18.1, "guest's moment, μB": 0.0, "relaxation volume, Å³": 18.2, "atoms around the guest (x y z from it, Å)": "Ta 0.00 0.00 -2.40; Ta 0.00 0.00 2.40; Ta -2.48 0.00 0.00; Ta 0.00 2.48 0.00; Ta 0.00 -2.48 0.00; Ta 2.49 0.00 0.00; N -2.21 0.00 2.14; N -2.21 0.00 -2.14; N 0.00 2.21 2.14; N 0.00 2.21 -2.14; N 0.00 -2.21 -2.14; N 2.21 0.00 -2.14; N 0.00 -2.21 2.14; N 2.21 0.00 2.14; N -2.20 2.20 0.00; N -2.20 -2.20 0.00; N 2.20 2.20 0.00; N 2.20 -2.20 0.00"}, "the highest saddle, in r²SCAN": {"on a hop in which": "the guest moves 2.88 Å", "guest's nearest atoms' distances, Å": {"Ta": [2.28, 2.3, 2.53, 2.65, 2.84, 2.92], "N": [2.48, 2.7]}, "guest's Bader charge, e": -1.37, "guest's Bader volume, Å³": 18.6, "guest's moment, μB": 0.0, "relaxation volume, Å³": 24.3, "atoms around the guest (x y z from it, Å)": "Ta -0.74 -1.63 1.41; Ta -0.36 1.65 -1.56; N 2.01 -1.11 0.95; Ta 1.98 1.25 0.96; Ta 2.07 -1.06 -1.26; N 1.98 1.20 -1.39; Ta -2.42 1.10 0.99; Ta -2.45 -1.04 -1.20; N -2.50 1.19 -1.31; N -2.69 -1.14 0.95; Ta -0.36 1.10 2.89; Ta -0.28 3.25 0.84; Ta -0.29 -1.04 -3.21; Ta -0.29 -3.22 -1.25"}, "path": {"about": "Energies here are r²SCAN's with the quicker settings, over form A, which is the lowest with the final ones. These hops can be repeated without end, and each round advances the guest by 4.38 Å along [1 0 0] on average.", "forms": {"A": {"energy, eV": 0.0, "form": "The guest lies off the sites, 1.99 Å from the nearest."}, "B": {"energy, eV": 2.77, "form": "The guest lies off the sites, 1.83 Å from the nearest. Empty or shared site: N (2.8 Å from the guest). An atom of N (3.3 Å from the guest) lies off the sites, 1.89 Å from an atom of Ta."}, "C": {"energy, eV": 0.9, "form": "The guest lies off the sites, 1.96 Å from the nearest. Empty or shared site: N (3.0 Å from the guest). An atom of N (5.3 Å from the guest) lies off the sites, 2.13 Å from an atom of Ta."}, "D": {"energy, eV": 2.11, "form": "The guest is on a site of N, 0.12 Å from its centre. An atom of N (3.1 Å from the guest) lies off the sites, 2.11 Å from an atom of Ta."}}, "hops": [{"from": "A", "to": "B", "in which": "an atom of N moves 1.7 Å", "top, eV": 3.1}, {"from": "B", "to": "C", "in which": "an atom of N moves 1.93 Å", "top, eV": 3.08}, {"from": "C", "to": "D", "in which": "the guest moves 2.88 Å", "top, eV": 4.0}, {"from": "D", "to": "C", "in which": "the guest moves 2.88 Å", "top, eV": 4.0}, {"from": "C", "to": "B", "in which": "an atom of N moves 1.93 Å", "top, eV": 3.08}, {"from": "B", "to": "A", "in which": "an atom of N moves 1.7 Å", "top, eV": 3.1}]}, "notes_on_the_results": {"doubts": ["In r²SCAN this ideal crystal would gain by forming vacancies at any chemical potentials, so a real one probably differs from it, and nothing is given for an equilibrium."]}, "run_times": ["r²SCAN relaxation of the perfect supercell, in our DFT code (112 atoms): 73 s on 16 vCPUs (AMD EPYC).", "r²SCAN single points at the full cutoff, on the fine mesh with a search for lower electronic states, and on the coarse mesh, in our DFT code, 4 runs (112 to 113 atoms): 49 to 60 s each on one H100.", "single points in PBEsol, RPBE, optB86b-vdW, in our DFT code, 2 runs (112 to 113 atoms): 16 to 24 s each on one H100.", "relaxations of a reference crystal or molecule in each functional, in our DFT code, 8 runs (1 to 7 atoms): 7 to 166 s each on 8 vCPUs (AMD EPYC).", "a search for forms and paths with the learned potential PET-MAD-S 1.6, which only proposes structures, 2 runs (113 atoms): 3,668 to 4,387 s each on 8 vCPUs (AMD EPYC).", "a stretch of the search for the lowest path, which is many r²SCAN relaxations and elastic bands, in our DFT code, 3 runs (113 atoms): 664 to 1,642 s each on one H100.", "a search for forms and paths with the learned potential PET-OMat-S 1.0, which only proposes structures (113 atoms): 4,694 s on 8 vCPUs (AMD EPYC)."]}